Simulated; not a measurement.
{"material": "Fm-3m Co(100) on Cmcm CaSO₄(010)", "family": "metals on semiconductors and insulators", "design": {"substrate": "CaSO4", "film": "Co Fm-3m", "fit": 1}, "method": "One abrupt interface between two stoichiometric slabs in vacuum, at 0 K, with the film strained to the substrate. Indices are on the axes of each space group's standard setting. Each crystal was relaxed beforehand in r²SCAN+rVV10 in VASP. The learned potential PET-MAD ranked its faces and endings, and with D3 chose the arrangement, and but for magnetic metals and some other magnets set the film's thinning and inner displacements and each slab's far face, which DFT holds as they are. r²SCAN+rVV10 in our DFT code (PAW, 480 eV, dipole correction) relaxed up to 6 Å on each side of the interface, and the same atoms of each slab alone, for up to three pairs of endings. The values are those of the pair with the highest work of separation less the cost of its two cuts, which is the potential's less what the bare slabs gain in DFT. Band edges are those of the unstrained bulk crystals in HSE06, plus any spin–orbit shift from r²SCAN in VASP, lined up by the atoms' potentials in each slab's middle, and followed to the interface along any field there.", "check_against_measurements": {"summary": "The barriers were compared with published measurements on 249 pairs, whatever face was measured and with a pair's two barriers related by its measured gap, and were 0.45 eV off for electrons and 0.53 for holes (root mean square), with the largest misses on wide gaps. Their differences between two substrates under one metal beat predicting none, though for electrons only narrowly without the gaps of over 5 eV, but those between two metals on one substrate didn't: they were 0.44 eV off against 0.38, though 70% of those measured at 0.2 eV or more had the right sign. The works were compared with those of 62 pairs, mostly from liquid drops on ceramics or glass and then raised by 28% (the median by which the solid metals' calculated surface energies exceed their liquids' measured surface tensions), and were 0.76 J/m² too high on average, most of all on nitrides, SiC and diamond, and their differences were worse than predicting none (1.04 against 0.54 J/m²). The dipole is unchecked. Where two metals' barriers were calculated to differ by 0.65 eV or more, the measured difference was typically a third of that, so a ranking of metals is the calculation's, and may not hold in real contacts. The 25 electron barriers that were calculated at 0.6 eV or less, with 1.5 eV or more for holes, were 0.5 eV too low on average. About a fifth of the library was added after this comparison: most of its magnets, ordered alloys and semimetals, every crystal of over 24 atoms, and those with Pr, Nd or a noble gas. Eleven electron barriers with those metals, seven of them Cr's, were then 0.77 eV off, or 0.43 without Cr on BN, which was 2.2 eV too low. Three more were stopped unfinished.", "properties": {"electron barrier": {"bar": "missed, with an error in a change of substrate of 0.63 eV, against a bar of 0.40 and 1.31 for predicting no change", "least_change_taken_as_resolved": "0.65 eV"}, "hole barrier": {"bar": "missed, with an error in a change of substrate of 0.80 eV, against a bar of 0.40 and 1.71 for predicting no change", "least_change_taken_as_resolved": "0.8 eV"}}, "failed": {"a barrier's change between two metals on one substrate": "an error of 0.44 eV, against a bar of 0.40 and 0.38 for predicting no change", "work of separation": "an error in a change of 1.04 J/m², against a bar of 0.45 and 0.54 for predicting no change"}}, "warnings": ["Nothing tests how far the two crystals would react in time, or whether this interface could be grown. Other faces, endings or oxygen contents can give very different values."], "caution": "Some of these results are doubtful; see the notes after them.", "substrate": {"formula": "CaSO4", "space_group": "Cmcm", "lattice_lengths_A": [6.945, 6.18, 6.971], "face": "(010)", "cells_in_the_ending": 1, "outer_planes_before_relaxing": "O₂, CaS at 0.9 Å, O₂ at 1.2 Å, O₂ at 1.8 Å", "on_the_relaxed_bare_face": "each element's outermost atom lies at a depth of 0.0 Å for O, 0.8 Å for S and 0.9 Å for Ca", "hse06_gap_eV": 8.22, "r2scan_rvv10_gap_without_spin_orbit_coupling_eV": 6.95, "spin_orbit_coupling_included": false, "bare_ionisation_energy_eV": 8.54, "bare_electron_affinity_eV": 0.33}, "film": {"formula": "Co", "space_group": "Fm-3m", "lattice_lengths_A": [3.502, 3.502, 3.502], "face": "(100)", "cells_in_the_ending": 1, "outer_planes_before_relaxing": "Co, Co at 1.8 Å", "note": "The lattice lengths are the unstrained crystal's, and the bare levels the strained film's.", "bare_work_function_eV": 4.45}, "fit": "8 cells of Co(100) on 1 of CaSO₄(010), with [010] along [100], in 48.4 Å² and 128 atoms; the film is strained by −0.5% and −0.9% in the plane and +0.7% along its normal", "values": {"electron_barrier_eV": 3.28, "hole_barrier_eV": 4.94, "work_of_separation_J_per_m2": 0.49, "shortest_distance_across_A": 2.17, "interface_dipole_eV": 0.84}, "standard_errors": {}, "definitions": {"electron_barrier_eV": "The substrate's conduction edge less the Fermi level.", "hole_barrier_eV": "The Fermi level less the substrate's valence edge.", "work_of_separation_J_per_m2": "The energy to part the interface into two relaxed slabs, with the film still strained.", "shortest_distance_across_A": "The shortest distance between an atom of the substrate and one of the film.", "interface_dipole_eV": "How far joining raises the film's levels against the substrate's, from where a common vacuum level puts them."}, "search": ["the learned potential PET-MAD, with D3's dispersion, relaxed 32 placings, and has a work of separation of 0.62 J/m² for this one", "CaSO₄ ends, before relaxing and in one cell of its face, in O₂, CaS at 0.9 Å, O₂ at 1.2 Å, O₂ at 1.8 Å", "the potential has no spin, and was given Ni in place of Co", "in the search, ferromagnetic Co kept its bulk's structure throughout"], "other_endings": [], "bonding": "shortest distance across 2.17 Å (Co–O, the film's atom first); contacts within 1.17 times their covalent radii and 0.7 Å of both atoms' shortest: Co–O 4.1 per nm² at 2.17 Å, Co–Ca 4.1 per nm² at 3.44–3.45 Å", "structure": {"cell_A": [[6.945, 0.0, 0.0], [0.0, 6.971, 0.0], [0.0, 0.0, 44.8]], "symbols": "O O Ca S O O O O S Ca O O O O Ca S O O O O S Ca O O O O Ca S O O O O S Ca O O O O Ca S O O O O S Ca O O O O Ca S O O O O S Ca O O O O Ca S O O O O S Ca O O Co Co Co Co Co Co Co Co Co Co Co Co Co Co Co Co Co Co Co Co Co Co Co Co Co Co Co Co Co Co Co Co Co Co Co Co Co Co Co Co Co Co Co Co Co Co Co Co Co Co Co Co Co Co Co Co", "substrate_atoms": 72, "positions_from_the_learned_potential_A": [[2.24, 1.74, 6.98], [4.7, 1.75, 6.97], [6.94, 1.74, 7.86], [3.47, 1.74, 7.78], [0.01, 4.02, 8.07], [6.95, 6.42, 8.06], [3.48, 2.94, 8.69], [3.48, 0.54, 8.68], [0.0, 5.22, 8.91], [3.47, 5.23, 9.18], [1.19, 5.23, 9.82], [5.75, 5.22, 9.81], [5.76, 1.74, 10.06], [1.19, 1.74, 10.06], [3.47, 1.74, 10.86], [0.0, 1.74, 10.93], [3.47, 4.04, 11.27], [3.47, 6.41, 11.26], [0.0, 2.93, 11.82], [0.0, 0.56, 11.82], [3.47, 5.23, 12.16], [6.94, 5.23, 12.11], [4.66, 5.23, 13.02], [2.28, 5.23, 13.02], [2.28, 1.74, 13.16], [4.66, 1.74, 13.16], [0.0, 1.74, 14.01], [3.47, 1.74, 14.03], [0.0, 4.05, 14.36], [0.0, 6.41, 14.36], [3.47, 2.92, 14.91], [3.47, 0.56, 14.91], [0.0, 5.23, 15.24], [3.47, 5.23, 15.26], [1.19, 5.23, 16.11], [5.76, 5.23, 16.11], [5.76, 1.74, 16.25], [1.19, 1.74, 16.25], [3.47, 1.74, 17.1], [0.0, 1.74, 17.12], [3.47, 4.05, 17.45], [3.47, 6.41, 17.45], [0.0, 2.92, 18.0], [0.0, 0.56, 18.0], [3.47, 5.23, 18.33], [0.0, 5.23, 18.35], [4.66, 5.23, 19.2], [2.28, 5.23, 19.2], [2.28, 1.74, 19.34], [4.66, 1.74, 19.34], [6.94, 1.74, 20.19], [3.47, 1.74, 20.2], [6.94, 4.04, 20.57], [6.94, 6.41, 20.58], [3.47, 2.92, 21.1], [3.47, 0.57, 21.1], [6.94, 5.22, 21.45], [3.47, 5.23, 21.36], [1.19, 5.22, 22.33], [5.75, 5.22, 22.33], [5.74, 1.73, 22.67], [1.18, 1.75, 22.62], [3.46, 1.75, 23.19], [0.0, 1.74, 23.53], [3.48, 4.03, 23.64], [3.47, 6.43, 23.62], [0.01, 2.94, 24.39], [0.03, 0.54, 24.38], [3.47, 5.24, 24.48], [6.94, 5.23, 24.49], [4.7, 5.25, 25.31], [2.24, 5.24, 25.31], [5.22, 5.23, 37.83], [5.22, 3.49, 36.06], [5.22, 5.23, 34.3], [5.22, 3.49, 32.53], [5.22, 5.23, 30.77], [5.22, 3.49, 29.01], [5.22, 5.23, 27.24], [1.74, 5.23, 37.83], [1.74, 3.49, 36.06], [1.74, 5.23, 34.3], [1.74, 3.49, 32.53], [1.74, 5.23, 30.77], [1.74, 3.49, 29.01], [1.74, 5.23, 27.24], [3.48, 3.49, 37.83], [3.48, 1.75, 36.06], [3.48, 3.49, 34.3], [3.48, 1.75, 32.53], [3.48, 3.49, 30.77], [3.48, 1.75, 29.01], [3.48, 3.49, 27.24], [5.22, 1.75, 37.83], [5.22, 0.01, 36.06], [5.22, 1.75, 34.3], [5.22, 0.01, 32.53], [5.22, 1.75, 30.77], [5.22, 0.01, 29.01], [5.22, 1.75, 27.24], [0.01, 3.49, 37.83], [0.01, 1.75, 36.06], [0.01, 3.49, 34.3], [0.01, 1.75, 32.53], [0.01, 3.49, 30.77], [0.01, 1.75, 29.01], [0.01, 3.49, 27.24], [1.74, 1.75, 37.83], [1.74, 0.01, 36.06], [1.74, 1.75, 34.3], [1.74, 0.01, 32.53], [1.74, 1.75, 30.77], [1.74, 0.01, 29.01], [1.74, 1.75, 27.24], [3.48, 0.01, 37.83], [3.48, 5.23, 36.06], [3.48, 0.01, 34.3], [3.48, 5.23, 32.53], [3.48, 0.01, 30.77], [3.48, 5.23, 29.01], [3.48, 0.01, 27.24], [0.01, 0.01, 37.83], [0.01, 5.23, 36.06], [0.01, 0.01, 34.3], [0.01, 5.23, 32.53], [0.01, 0.01, 30.77], [0.01, 5.23, 29.01], [0.01, 0.01, 27.24]], "relaxed_positions_A": [[2.24, 1.74, 6.98], [4.7, 1.75, 6.97], [6.94, 1.74, 7.86], [3.47, 1.74, 7.78], [0.01, 4.02, 8.07], [6.95, 6.42, 8.06], [3.48, 2.94, 8.69], [3.48, 0.54, 8.68], [0.0, 5.22, 8.91], [3.47, 5.23, 9.18], [1.19, 5.23, 9.82], [5.75, 5.22, 9.81], [5.76, 1.74, 10.06], [1.19, 1.74, 10.06], [3.47, 1.74, 10.86], [0.0, 1.74, 10.93], [3.47, 4.04, 11.27], [3.47, 6.41, 11.26], [0.0, 2.93, 11.82], [0.0, 0.56, 11.82], [3.47, 5.23, 12.16], [6.94, 5.23, 12.11], [4.66, 5.23, 13.02], [2.28, 5.23, 13.02], [2.28, 1.74, 13.16], [4.66, 1.74, 13.16], [0.0, 1.74, 14.01], [3.47, 1.74, 14.03], [0.0, 4.05, 14.36], [0.0, 6.41, 14.36], [3.47, 2.92, 14.91], [3.47, 0.56, 14.91], [0.0, 5.23, 15.24], [3.47, 5.23, 15.26], [1.19, 5.23, 16.11], [5.76, 5.23, 16.11], [5.76, 1.74, 16.25], [1.19, 1.74, 16.25], [3.47, 1.74, 17.1], [0.0, 1.74, 17.12], [3.47, 4.05, 17.45], [3.47, 6.41, 17.45], [0.0, 2.92, 18.0], [0.0, 0.56, 18.0], [3.47, 5.23, 18.33], [0.0, 5.23, 18.35], [4.66, 5.23, 19.2], [2.28, 5.23, 19.2], [2.28, 1.74, 19.34], [4.66, 1.74, 19.34], [6.95, 1.74, 20.25], [3.47, 1.75, 20.21], [6.94, 4.05, 20.53], [6.94, 6.41, 20.53], [3.47, 2.92, 21.1], [3.47, 0.57, 21.1], [6.95, 5.23, 21.42], [3.47, 5.23, 21.42], [1.19, 5.22, 22.29], [5.75, 5.23, 22.29], [5.76, 1.74, 22.53], [1.19, 1.75, 22.52], [3.47, 1.74, 23.22], [0.0, 1.74, 23.43], [3.47, 4.04, 23.59], [3.47, 6.42, 23.59], [0.0, 2.95, 24.26], [-0.0, 0.54, 24.27], [3.47, 5.23, 24.47], [6.95, 5.23, 24.52], [4.7, 5.23, 25.3], [2.25, 5.23, 25.3], [5.21, 5.23, 38.02], [5.21, 3.49, 36.26], [5.21, 5.23, 34.49], [5.21, 3.49, 32.73], [5.22, 5.23, 30.95], [5.22, 3.5, 29.19], [5.18, 5.23, 27.41], [1.74, 5.23, 38.02], [1.74, 3.49, 36.26], [1.74, 5.23, 34.49], [1.74, 3.49, 32.73], [1.73, 5.23, 30.95], [1.73, 3.5, 29.19], [1.77, 5.23, 27.41], [3.48, 3.49, 38.02], [3.48, 1.75, 36.26], [3.48, 3.49, 34.49], [3.48, 1.75, 32.73], [3.48, 3.49, 30.96], [3.48, 1.75, 29.21], [3.48, 3.44, 27.52], [5.21, 1.75, 38.02], [5.21, 0.0, 36.26], [5.21, 1.75, 34.49], [5.21, 0.0, 32.73], [5.21, 1.75, 30.95], [5.22, -0.0, 29.19], [5.22, 1.75, 27.48], [0.0, 3.49, 38.02], [0.0, 1.75, 36.26], [0.0, 3.49, 34.49], [0.0, 1.75, 32.73], [0.0, 3.49, 30.95], [0.0, 1.75, 29.21], [0.0, 3.47, 27.48], [1.74, 1.75, 38.02], [1.74, 0.0, 36.26], [1.74, 1.75, 34.49], [1.74, 0.0, 32.73], [1.74, 1.75, 30.95], [1.73, -0.0, 29.19], [1.73, 1.75, 27.48], [3.48, 0.0, 38.02], [3.48, 5.23, 36.26], [3.48, 0.0, 34.49], [3.48, 5.23, 32.73], [3.48, 0.0, 30.96], [3.48, 5.23, 29.19], [3.48, 0.05, 27.52], [0.0, 0.0, 38.02], [0.0, 5.23, 36.26], [0.0, 0.0, 34.49], [0.0, 5.23, 32.73], [0.0, -0.0, 30.95], [0.0, 5.23, 29.16], [0.0, 0.03, 27.48]], "largest_force_eV_per_A": 0.112}, "notes_on_the_results": {"known_limit": "Against measurements of liquid metals on crystals with a gap, this method's works of separation did worse than predicting no change. They are those of ideal, clean faces, and can be many times the measured ones, above all on diamond, SiC and nitrides. "}, "run_times": ["structure search with the learned potential PET-MAD and D3 (128 atoms): 302 s on 16 vCPUs (Intel Xeon).", "r²SCAN+rVV10 potentials and edges of a bulk crystal in our DFT code (12 atoms): 5 s on 16 vCPUs (AMD EPYC).", "HSE06 band edges of a bulk crystal in our DFT code (12 atoms): 8 s on 16 vCPUs (AMD EPYC).", "r²SCAN+rVV10 relaxation of a slab in our DFT code, 3 runs (56 to 128 atoms): 62 to 3,209 s each on 16 vCPUs (Intel Xeon).", "r²SCAN+rVV10 single point of a slab in our DFT code (128 atoms): 580 s on 60 vCPUs (Intel Xeon).", "r²SCAN+rVV10 single point of a slab in our DFT code, 2 runs (56 to 72 atoms): 93 to 124 s each on 16 vCPUs (Intel Xeon)."]}